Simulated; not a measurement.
{"reaction": "Cu(hfac) + NH3 → CuH(hfac)(NH2)", "what": "Oxidative addition in the gas: the metal inserts into the N–H bond of NH3.", "abbreviations": {"hfac": "hexafluoroacetylacetonate, C5HO2F6"}, "about": "One reaction of two uncharged molecules in the gas. The first is a precursor for atomic layer or chemical vapour deposition, a fragment of one or the product of its earlier exchanges, and the other a co-reactant, etchant, by-product or radical that it may meet. Such reactions run where doses overlap, and are only analogues of those on a surface. The reaction was listed by rule, so the same pair may react faster in another way, and its molecules may never have been made. Each is taken as a monomer, though some, such as BH3 and many of Al's, dimerise. Formulas show which atoms are joined, and no multiple bonds.", "method": {"program": "PySCF 2.15.1, in Gaussian basis sets with density fitting. Elements beyond Kr have scalar-relativistic core potentials, and lighter ones no relativity.", "search": "The learned potential OrbMol-v2 searched each molecule's shapes, conformers and spins. It sought the path from random guesses with the bonds half made, and by drawing the free molecules together, and followed each saddle down on both sides. Isomers of one complex are taken to interconvert freely.", "structures": "The lowest few forms of each molecule and the lowest path's saddles were relaxed in ωB97X-D3(BJ), in def2-TZVP with def2-SVP on C and H. So were that path's intermediates, and the reactants' complex and the deepest one where the potential binds them by over 34 kJ/mol, in one whole spin. That functional also gave the harmonic vibrations (by finite differences), the dipoles, the Mayer bond orders and the Hirshfeld charges, whose free atoms are spherical, spin-restricted Hartree–Fock ones.", "energies": "Single points on those structures in def2-TZVPD, with no counterpoise correction. ωB97M-V is the main method, and each molecule has the spin that is lowest in it. Open shells are unrestricted, and so is a singlet saddle, pair's complex or molecule with a partly filled d shell, where ωB97X-D3(BJ) finds that lower. Those states were tested for stability only in that functional, from which the others start. The d⁰ molecules of Cr, Ru and Os were tested too, unless a doubt says otherwise, but are taken as open shells only where all four functionals prefer that by 8 kJ/mol or more, since exact exchange favours it. Other singlet molecules are restricted and untested. r²SCAN has no exact exchange, and usually puts barriers too low. Spin–orbit coupling is left out, but for the levels of free O, OH and halogen atoms, which are from separate first-order PBE0 runs in our DFT code.", "thermal_terms": "Ideal gases at 1 bar, of rigid rotors with unscaled harmonic vibrations, each in one conformer. The entropy of modes under about 100 cm⁻¹ is damped by Grimme's formula. All the methods share these terms."}, "known_errors": ["Against measurements on small molecules, ωB97M-V missed three of our five marks. Its reaction enthalpies are off by 7 kJ/mol on average (8%) in 27 cases with no transition metal, which passed, and by 20 (24%) in 14 with one, which missed. Its 16 rates of abstraction are off threefold on average, which passed. Its 12 other rates are off twentyfold, and their changes between like cases by 106%, which missed. The worst are its only two of transition metals: Ti(NMe2)4 with NH3 is ten million times too slow, for no known reason, and Fe(CO)4 with H2, which changes spin, 20,000 times too fast. Its 20 activation energies are off by 7 kJ/mol (42%), which missed. In that order CCSD(T), which lacks that Ti case, is off by 6%, 16%, elevenfold, eightfold and 21%. Four more cases have no calculated rate. Nearly all the rates are of silanes and germanes, and none is of Mo, W, Ru, Rh or Ir, nor of an exchange between centres, a silylation, an addition to an oxo or a transfer of O.", "In 47 random cases with a rate, most of them small, a separate search from other random starts gave one over ten times higher in 1 (2%), by 300,000 times, and over ten times lower in 2.", "DFT refines only the potential's lowest saddle for a stage, unless that fails. "], "caution": "Some of these results are doubtful; see the notes after them.", "molecules": {"Cu(hfac)": {"spin": "singlet", "charges_e": ["Cu +0.47"], "dipole_D": 3.05, "symmetry_number": 2}, "NH3": {"spin": "singlet", "reacting_bonds": ["N–H 1.01 Å, order 1.00"], "charges_e": ["N -0.33"], "dipole_D": 1.7, "symmetry_number": 3}, "CuH(hfac)(NH2)": {"spin": "triplet", "reacting_bonds": ["Cu–N 1.97 Å, order 0.57", "Cu–H 1.54 Å, order 0.90"], "charges_e": ["Cu +0.49"], "dipole_D": 5.14, "symmetry_number": 1}}, "the_parted_bond_in_the_product": "N–H 2.56 Å, order 0.00", "reaction_enthalpy_at_298_K_kJ_mol": {"ωB97M-V": 215.3, "PW6B95-D3(BJ)": 209.5, "PBE0-D3(BJ)": 195.3, "r²SCAN-D4": 139.9, "range": "75.4 kJ/mol, 40% of their mean size", "signs": "agree"}, "of_which_zero_point_kJ_mol": -10.7, "reaction_entropy_at_298_K_J_mol_K": -124.3, "ωB97M-V_reaction_free_energy_at_1_bar_kJ_mol": {"100 °C": 262.1, "200 °C": 274.8, "300 °C": 287.2, "400 °C": 299.3}, "paths": [{"whole_spin": "singlet", "tries": 264, "path": "None was found, which doesn't show that the reaction is slow.", "lowest_complexes_found": [{"what": "the reactants' complex", "enthalpy_over_the_free_reactants_at_298_K_kJ_mol": {"ωB97M-V": -127.4, "PW6B95-D3(BJ)": -126.2, "PBE0-D3(BJ)": -131.3, "r²SCAN-D4": -144.8, "range": "18.6 kJ/mol, 14% of their mean size", "signs": "agree"}, "entropy_at_298_K_J_mol_K": -130.3, "parting": ["N–H 1.02 Å, order 0.97"], "forming": ["Cu–N 1.97 Å, order 0.51", "Cu–H 2.45 Å, order 0.00"], "charge_on_the_first_reactants_atoms_e": -0.22}]}, {"whole_spin": "triplet", "tries": 176, "path": "The lowest found, which DFT didn't confirm whole, so it has no rate. A lower one may exist.", "stages": [{"no_saddle_in_DFT": "The potential has one between the reactants' complex and the product. DFT converged one from it, but its descents didn't reach those minima.", "electronic_energy_of_the_potentials_saddle_over_the_free_reactants_kJ_mol": {"ωB97M-V": 383.9, "PW6B95-D3(BJ)": 311.0, "PBE0-D3(BJ)": 294.8, "r²SCAN-D4": 233.6, "range": "150.3 kJ/mol, 49% of their mean size", "signs": "agree"}}]}], "doubts": ["Some of these results are doubtful; see the notes after them."], "notes_on_the_results": {"caution": ["No singlet minimum was found for CuH(hfac)(NH2). In ωB97X-D3(BJ) every such start rearranged, the best to a form at least 362 kJ/mol lower, in which a new H–N bond has formed and a ligand has left the Cu. So the values below are for a high-lying triplet, and not for what the pair would really form."], "doubts": ["In ωB97X-D3(BJ) CuH(hfac)(NH2) has a singlet form at least 362 kJ/mol lower, in which a new H–N bond has formed and a ligand has left the Cu, so it may not last.", "At 100 °C and 1 bar a complex's free energy in ωB97M-V is 78 kJ/mol under both the free reactants' and the products'. So once collisions have cooled it the pair can be held there."]}, "run_times": ["search over shapes, conformers and spins, with the learned potential OrbMol-v2, 3 runs (4 to 19 atoms): 12 to 156 s each on 4 vCPUs (AMD EPYC).", "ωB97X-D3(BJ) relaxations and vibrations, and single points in four functionals, in PySCF, 2 runs (15 to 19 atoms): 1,725 to 5,699 s each on 16 vCPUs (AMD EPYC, Intel Xeon).", "ωB97X-D3(BJ) relaxations and vibrations, and single points in four functionals, in PySCF (4 atoms): 16 s on 4 vCPUs (AMD EPYC).", "search for a reaction's path, with the learned potential OrbMol-v2, 4 runs (19 atoms): 443 to 923 s each on 16 vCPUs (AMD EPYC).", "ωB97X-D3(BJ) relaxation of a complex, its vibrations, and single points in four functionals, in PySCF (19 atoms): 2,508 s on 16 vCPUs (AMD EPYC).", "ωB97X-D3(BJ) saddle search and vibrations, and single points in four functionals, in PySCF (19 atoms): 48,355 s on 16 vCPUs (AMD EPYC)."]}